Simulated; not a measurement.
{"material": "amorphous Si₅₁Al₄₉ oxynitride with 8% N", "family": "silicate, aluminate and oxynitride glasses", "design": {"Al": 49, "Mg": 0, "Sr": 0, "La": 0, "Y": 0, "Sc": 0, "Ta": 0, "Ti": 0, "nitrogen": 8}, "nominal_atomic_percent": {"Si": 18.98, "Al": 18.23, "O": 57.77, "N": 5.02}, "method": "One small cell of this glass, which a learned potential quenched from the melt. r²SCAN in the DFT code relaxed the atoms without spin, in a cell whose volume the potential had set, and HSE06 was run on the result. A gap lies between a cell's highest filled and lowest empty levels at Γ, so tail and defect states count. The formation energy is from the elements' crystals and O₂ and N₂ molecules, with no correction. The quench is many orders of magnitude faster than any real melt's, and the glass has no hydrogen or pores, so a deposited film may be denser or lighter. This composition may crystallise, unmix or lose nitrogen when it is really melted.", "check_against_measurements": "None of these values has been checked against measurements.", "atoms_in_the_cell": {"Al": 14, "N": 4, "O": 45, "Si": 15}, "shows_crystalline_order": false, "formation_energy_ev_per_atom": -2.779, "r2scan_gap_ev": 3.728, "hse06_gap_ev": 4.688, "relaxation": {"converged": true, "steps": 6, "energy_change_ev": -0.094, "largest_force_left_ev_per_angstrom": 0.042}, "structure_from_the_learned_potential": {"cubic_cell_side_angstrom": 10.038, "positions_angstrom": {"Al": [[8.323, 9.768, 3.423], [1.345, 0.619, 4.161], [4.656, 7.02, 4.339], [1.826, 4.946, 0.311], [1.139, 8.252, 9.797], [5.198, 7.262, 1.725], [9.551, 8.639, 7.571], [9.521, 4.733, 5.849], [3.389, 0.019, 1.795], [2.744, 5.269, 6.336], [7.395, 2.638, 4.146], [7.358, 6.638, 4.32], [7.241, 3.416, 6.741], [9.874, 7.75, 4.474]], "N": [[2.036, 6.683, 9.894], [3.46, 1.766, 1.477], [6.238, 9.207, 6.685], [3.63, 5.634, 7.94]], "O": [[3.914, 3.325, 9.235], [8.689, 5.777, 9.537], [0.742, 8.135, 6.016], [9.001, 6.056, 4.769], [4.427, 0.748, 9.272], [0.717, 4.099, 9.36], [4.93, 8.752, 4.41], [1.422, 2.073, 3.252], [8.411, 3.136, 9.94], [8.417, 3.484, 5.258], [3.613, 7.295, 2.665], [3.44, 8.923, 6.54], [9.993, 9.685, 3.869], [6.439, 6.781, 8.454], [4.713, 6.318, 0.356], [5.982, 6.539, 3.176], [5.99, 3.236, 5.079], [4.844, 9.102, 1.227], [4.183, 8.266, 8.893], [2.311, 4.184, 1.772], [8.758, 4.216, 7.492], [3.701, 3.082, 3.864], [5.975, 2.326, 0.564], [8.118, 8.165, 4.039], [1.252, 9.054, 8.169], [3.793, 3.547, 6.498], [7.137, 7.408, 0.852], [8.069, 9.765, 1.717], [6.734, 9.429, 9.456], [6.266, 6.649, 5.729], [6.054, 4.15, 7.792], [1.644, 0.589, 5.877], [4.535, 1.112, 5.56], [8.902, 0.019, 6.854], [7.508, 0.847, 4.608], [0.928, 7.317, 3.152], [6.663, 4.852, 0.684], [2.607, 9.559, 3.367], [2.012, 8.966, 1.168], [7.009, 1.753, 7.061], [8.392, 7.473, 7.067], [7.545, 3.013, 2.489], [1.13, 4.805, 6.15], [3.488, 6.096, 5.081], [9.326, 8.584, 9.622]], "Si": [[4.475, 4.185, 7.954], [7.894, 8.861, 0.421], [4.772, 9.537, 5.79], [9.201, 4.282, 9.077], [7.107, 6.118, 9.798], [4.443, 2.116, 0.145], [3.635, 6.734, 9.235], [2.677, 2.838, 2.58], [2.201, 8.072, 2.633], [5.111, 9.369, 9.607], [7.443, 0.408, 6.359], [7.174, 3.323, 0.955], [4.457, 2.695, 5.219], [6.784, 7.545, 7.028], [1.868, 9.226, 6.608]]}}, "structure_relaxed_by_dft": {"cubic_cell_side_angstrom": 10.038, "positions_angstrom": {"Al": [[8.325, 9.773, 3.435], [1.334, 0.652, 4.157], [4.628, 6.987, 4.344], [1.819, 4.964, 0.314], [1.154, 8.274, 9.79], [5.164, 7.251, 1.747], [9.559, 8.666, 7.54], [9.536, 4.704, 5.842], [3.374, 0.037, 1.791], [2.746, 5.227, 6.334], [7.38, 2.642, 4.134], [7.361, 6.641, 4.329], [7.254, 3.4, 6.753], [9.862, 7.758, 4.491]], "N": [[2.033, 6.696, 9.852], [3.486, 1.791, 1.49], [6.246, 9.187, 6.66], [3.648, 5.618, 7.936]], "O": [[3.931, 3.323, 9.241], [8.684, 5.762, 9.523], [0.738, 8.161, 6.031], [9.0, 6.051, 4.787], [4.427, 0.736, 9.286], [0.725, 4.118, 9.36], [4.931, 8.715, 4.412], [1.403, 2.09, 3.219], [8.422, 3.148, 9.94], [8.411, 3.466, 5.257], [3.588, 7.284, 2.673], [3.429, 8.902, 6.514], [9.991, 9.703, 3.886], [6.441, 6.778, 8.46], [4.689, 6.319, 0.37], [5.971, 6.53, 3.19], [5.985, 3.229, 5.07], [4.84, 9.09, 1.23], [4.191, 8.266, 8.883], [2.319, 4.215, 1.775], [8.768, 4.198, 7.487], [3.67, 3.082, 3.884], [6.0, 2.317, 0.538], [8.117, 8.169, 4.049], [1.251, 9.097, 8.165], [3.804, 3.527, 6.505], [7.165, 7.405, 0.861], [8.075, 9.765, 1.72], [6.743, 9.436, 9.463], [6.283, 6.632, 5.746], [6.067, 4.14, 7.797], [1.656, 0.625, 5.866], [4.535, 1.085, 5.514], [8.894, 0.036, 6.83], [7.501, 0.857, 4.604], [0.919, 7.322, 3.173], [6.656, 4.853, 0.679], [2.6, 9.574, 3.369], [1.998, 8.979, 1.178], [6.975, 1.744, 7.085], [8.409, 7.477, 7.088], [7.548, 3.022, 2.478], [1.133, 4.784, 6.169], [3.452, 6.074, 5.076], [9.332, 8.592, 9.626]], "Si": [[4.492, 4.169, 7.948], [7.906, 8.862, 0.426], [4.765, 9.518, 5.777], [9.213, 4.277, 9.066], [7.117, 6.122, 9.805], [4.46, 2.114, 0.14], [3.646, 6.728, 9.222], [2.669, 2.862, 2.581], [2.185, 8.088, 2.656], [5.119, 9.361, 9.615], [7.424, 0.415, 6.368], [7.184, 3.327, 0.938], [4.46, 2.684, 5.222], [6.806, 7.527, 7.03], [1.867, 9.262, 6.596]]}}, "run_times": ["a learned potential's quench at 7 K/ps in LAMMPS, 4 melts to a run, 4 runs (398 to 403 atoms): 4,338 to 4,440 s each on 4 vCPUs (AMD EPYC).", "a learned potential's quench of 6 small cells in LAMMPS (78 atoms): 252 s on 4 vCPUs (AMD EPYC).", "r²SCAN relaxation, 6 runs (78 to 83 atoms): 14 to 49 s each on 16 vCPUs (AMD EPYC, Intel Xeon).", "r²SCAN single point, 6 runs (78 to 83 atoms): 5 to 19 s each on 16 vCPUs (AMD EPYC, Intel Xeon).", "HSE06 single point, 6 runs (78 to 83 atoms): 11 to 47 s each on 16 vCPUs (AMD EPYC, Intel Xeon)."]}